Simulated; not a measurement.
{"formula": "KVNiAs2", "space_group": "I-4m2", "property": "effective masses", "method": {"name": "r²SCAN without spin–orbit coupling or phonons, as the bare bands' conductivity masses, averaged over each edge's carriers at 300 K", "program": "The DFT code and BoltzTraP2 26.3.1", "known_error": "We have no test on magnets, whose masses depend strongly on the functional."}, "notes": ["A carrier's mass is the harmonic mean over directions.", "The distance to the next band is the least at one k-point, among the states within 0.1 eV of the edge.", "The masses are averaged over magnetic domains.", "The moments are held in their order, which a real crystal may have lost at 300 K. Another order, even of nearly the same energy, can halve or double a heavy mass.", "The remaining notes are on the crystal's structure and ground state.", "r²SCAN can choose the wrong magnetic order, or give one to a crystal that really has none."], "caution": "Some of these results are doubtful; see the notes after them.", "values": {"electron_mass_mₑ": 1.6, "electron_masses_by_direction_mₑ": {"in the ab plane": 1.3, "along c": 2.4}, "electron_density_of_states_mass_mₑ": 3.2, "effective_density_of_conduction_states_at_300_K_per_cm3": 1.5e+20, "distance_to_the_next_conduction_band_of_its_spin_eV": 0.03, "hole_mass_mₑ": 1.6, "hole_masses_by_direction_mₑ": {"in the ab plane": 1.4, "along c": 2.1}, "hole_density_of_states_mass_mₑ": 3.0, "effective_density_of_valence_states_at_300_K_per_cm3": 1.3e+20, "distance_to_the_next_valence_band_of_its_spin_eV": 0.0}, "structure": {"cell": {"a": 3.877, "c": 13.96}, "sites": [["K", "2a", 0, 0, 0], ["V", "2c", 0, 0.5, 0.25], ["Ni", "2d", 0, 0.5, 0.75], ["As", "4e", 0, 0, 0.3501]], "relaxed_in": "r²SCAN", "starting_structure": "a guess, made by putting other elements into another crystal's structure, and relaxing or resizing it with learned potentials"}, "ground_state": {"method": "r²SCAN", "program": "dft", "energy_above_hull_meV_per_atom": 0, "magnetic_order": "antiferromagnetic"}, "notes_on_the_results": {"notes": ["The gap of these bands, 0.16 eV, is well under HSE06's, 0.85, but HSE06 can overstate the gaps of such compounds, so either may be the nearer.", "The real crystal may be a metal, without these band edges.", "The magnetic cell is twice as large as the crystal's primitive cell. That folds the bands, so the next band can be the same one, brought from another wavevector.", "The remaining notes are on the crystal's structure and ground state.", "Calculated moments can open a gap as narrow as this crystal's in one that is really a metal, as r²SCAN's do in TaSe₂, though a real gap may also be wider."]}, "run_times": {"this_property": ["r²SCAN single point with band energies, 7 runs (10 atoms, 512 k-points, spin-polarised): from 15 s (bands at 2 k-points) to 2.0 min (bands at 320 k-points) on 16 vCPUs, summing to 6.5 min.", "BoltzTraP2, band interpolation and Boltzmann transport (10 atoms, 12 bands, 616 irreducible k-points): 32 s on 4 vCPUs (AMD EPYC).", "Together these used 1.8 vCPU-hours."]}}